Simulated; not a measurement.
{"formula": "AgB3O5", "space_group": "Pna2_1", "property": "orbital make-up of the electronic states", "method": {"name": "r²SCAN, with Löwdin's projections of the states", "program": "our DFT code", "known_error": "In our tests on 61 crystals, our DFT code and VASP agreed within 0.05 eV on a centre and 1 point on a share nine times in ten, but another choice of orbitals often changes a share by 10 to 60% of itself, and typically moves a centre by 0.1 eV, or by 0.3 for an early metal's d and 0.7 for a metal's p."}, "notes": ["Our DFT code projects the states on free atoms' orbitals, made orthogonal by Löwdin's method, and our own script averages over energy, so counts and shares are approximate.", "A shell's centre is the mean energy of the middle 80% of its filled states, over all its element's atoms, and its marks are the means around their 10% and 90% points. Its count includes its share of the bonds, so a formally empty shell has one too.", "What a shell has below the lowest energy that is counted, as in the 2s bands of N, O and F, is left out, so its count can be short.", "Energies are from the valence-band top, and states are counted down to −12 eV. A shell may have gaps between its marks, so its centre is a mean and needn't be a level. Weight in a distant band can pull a mark far out, and the centre too.", "The shares of the highest filled and the lowest empty state are means over any states that are degenerate with them. Those within 0.3 eV can differ, since a flatter band nearby can outweigh that state.", "The remaining notes are on the crystal's structure and ground state.", "A crystal with this formula and space group has been made, but this one began from another, predicted structure, and needn't have the same arrangement of atoms.", "r²SCAN puts Cu's and Ag's filled d levels too high, so such a compound's gap is typically 0.8 to 1.5 eV too narrow, and can close."], "caution": "Some of these results are doubtful; see the notes after them.", "values": {"filled_shells": {"Ag 4d": {"electrons_per_atom": 9.9, "centre_eV": -1.51, "lower_mark_eV": -3.3, "upper_mark_eV": -0.4}, "B 2p": {"electrons_per_atom": 1.1, "centre_eV": -6.25, "lower_mark_eV": -8.6, "upper_mark_eV": -3.2}, "O 2p": {"electrons_per_atom": 4.9, "centre_eV": -4.34, "lower_mark_eV": -8.6, "upper_mark_eV": -1.5}}, "shares_within_0.3_eV_of_the_valence_band_top_percent": {"Ag 4d": 67, "O 2p": 28, "B 2p": 1, "the rest": 3}, "shares_within_0.3_eV_of_the_conduction_band_bottom_percent": {"O 2p": 10, "Ag 4d": 4, "B 2p": 1, "the rest": 85}, "shares_of_the_highest_filled_state_percent": {"Ag 4d": 61, "O 2p": 36, "the rest": 2}, "shares_of_the_lowest_empty_state_percent": {"O 2p": 8, "Ag 4d": 4, "B 2p": 1, "the rest": 88}}, "structure": {"cell": {"a": 9.129, "b": 7.917, "c": 5.105}, "sites": [["Ag", "4a", 0.0533, 0.0542, 0], ["B", "4a", 0.0143, 0.6437, 0.1378], ["B", "4a", 0.1804, 0.4266, 0.9623], ["B", "4a", 0.1773, 0.7199, 0.7818], ["O", "4a", 0.0783, 0.4909, 0.1567], ["O", "4a", 0.0703, 0.764, 0.965], ["O", "4a", 0.1028, 0.3078, 0.7856], ["O", "4a", 0.1997, 0.8376, 0.5914], ["O", "4a", 0.2428, 0.5662, 0.7997]], "relaxed_in": "r²SCAN", "starting_structure": "a guess, made by putting other elements into another crystal's structure, and relaxing or resizing it with learned potentials"}, "ground_state": {"method": "r²SCAN", "program": "our DFT code", "energy_above_hull_meV_per_atom": 0, "magnetic_order": "none"}, "notes_on_the_results": {"notes": ["The rest of the states lies in shells that aren't named, such as most elements' outer s, or in no orbital, as between the atoms. At the conduction-band bottom it is so large that the named shells are a poor description. Most metals' empty p shells aren't projected on, so their neighbours' counts and shares take in part of that weight."]}, "run_times": {"this_property": ["Our DFT code, r²SCAN single point with density of states (36 atoms, 60 k-points, 462-point k-mesh for the density of states): 85 s on 16 vCPUs (AMD EPYC)."]}}